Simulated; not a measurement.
{"material": "P3₁21 Se(10-10) on P3₁21 AlPO₄(0001)", "family": "junctions of semiconductors and insulators", "design": {"substrate": "AlPO4", "film": "Se", "fit": 1}, "method": "One abrupt interface between two stoichiometric slabs in vacuum, at 0 K, with the film strained to the substrate. Indices are on the axes of each space group's standard setting. Each crystal was relaxed beforehand in r²SCAN+rVV10 in VASP. The learned potential PET-MAD ranked its faces and endings, and with D3 chose the arrangement, and but for magnetic metals and some other magnets set the film's thinning and inner displacements and each slab's far face, which DFT holds as they are. r²SCAN+rVV10 in our DFT code (PAW, 480 eV, dipole correction) relaxed up to 6 Å on each side of the interface, and the same atoms of each slab alone, for up to three pairs of endings. The values are those of the pair with the highest work of separation less the cost of its two cuts, which is the potential's less what the bare slabs gain in DFT. Band edges are those of the unstrained bulk crystals in HSE06, plus any spin–orbit shift from r²SCAN in VASP, lined up by the atoms' potentials in each slab's middle, and followed to the interface along any field there.", "check_against_measurements": {"summary": "The valence offsets were compared with published measurements on 103 pairs, whatever face was measured, and the conduction offsets on 40, many of them derived from measured gaps. They were 0.91 and 0.93 eV off (root mean square). Half of the valence offsets were within 0.38 eV, but 19 missed by over 1 eV, and the worst by 3.9 eV. Sorted afterwards, those with a face that is said to be made neutral by a partly filled plane, or with a warning of a field, did no better than predicting no change, and those with a gap of over 6 eV were about 1.2 eV off. The work and the dipole are unchecked. About a fifth of the library was added after this comparison: most of its magnets, ordered alloys and semimetals, every crystal of over 24 atoms, and those with Pr, Nd or a noble gas.", "properties": {"valence offset": {"bar": "missed, with a mean error in a change of 0.92 eV, against a bar of 0.35 and 1.76 for predicting no change", "least_change_taken_as_resolved": "0.95 eV"}, "conduction offset": {"bar": "missed, with a mean error in a change of 0.70 eV, against a bar of 0.35 and 1.42 for predicting no change", "least_change_taken_as_resolved": "0.95 eV"}}}, "warnings": ["Nothing tests how far the two crystals would react in time, or whether this interface could be grown. Other faces, endings or oxygen contents can give very different values."], "caution": "Some of these results are doubtful; see the notes after them.", "substrate": {"formula": "AlPO4", "space_group": "P3_121", "lattice_lengths_A": [4.892, 4.892, 10.883], "face": "(0001)", "cells_in_the_ending": 2, "outer_planes_before_relaxing": "Al, O₂ at 0.7 Å, O₂ at 1.3 Å, P₂ at 1.8 Å", "on_the_relaxed_bare_face": "each element's outermost atom lies at a depth of 0.0 Å for O, 1.3 Å for P and 1.3 Å for Al", "hse06_gap_eV": 7.84, "r2scan_rvv10_gap_without_spin_orbit_coupling_eV": 6.56, "spin_orbit_coupling_included": false, "bare_ionisation_energy_eV": 10.97, "bare_electron_affinity_eV": 3.13}, "film": {"formula": "Se", "space_group": "P3_121", "lattice_lengths_A": [4.312, 4.312, 5.031], "face": "(10-10)", "cells_in_the_ending": 1, "outer_planes_before_relaxing": "Se, Se at 0.9 Å, Se at 1.7 Å", "note": "The lattice lengths are the unstrained crystal's, and the bare levels the strained film's.", "hse06_gap_eV": 1.57, "r2scan_rvv10_gap_without_spin_orbit_coupling_eV": 1.09, "spin_orbit_coupling_included": true, "bare_ionisation_energy_eV": 5.37, "bare_electron_affinity_eV": 3.79}, "fit": "2 cells of Se(10-10) on 2 of AlPO₄(0001), with [0001] along [2-1-10], in 41.4 Å² and 108 atoms; the film is strained by −1.8% and −2.8% in the plane and +3.5% along its normal", "values": {"valence_offset_eV": 2.03, "conduction_offset_eV": -4.24, "work_of_separation_J_per_m2": 0.6, "shortest_distance_across_A": 2.36, "interface_dipole_eV": -3.58, "alignment": "straddling (type I), with the lower conduction edge in Se and the higher valence edge in Se"}, "standard_errors": {}, "definitions": {"valence_offset_eV": "The film's valence edge less the substrate's.", "conduction_offset_eV": "The film's conduction edge less the substrate's.", "work_of_separation_J_per_m2": "The energy to part the interface into two relaxed slabs, with the film still strained.", "shortest_distance_across_A": "The shortest distance between an atom of the substrate and one of the film.", "interface_dipole_eV": "How far joining raises the film's levels against the substrate's, from where a common vacuum level puts them."}, "search": ["the learned potential PET-MAD, with D3's dispersion, relaxed 32 placings, and has a work of separation of 0.62 J/m² for this one", "AlPO₄(0001) is made neutral by a partly filled outer plane, and ends, before relaxing and in 2 cells of its face, in Al, O₂ at 0.7 Å, O₂ at 1.3 Å, P₂ at 1.8 Å", "Se ends, before relaxing and in one cell of its face, in Se, Se at 0.9 Å, Se at 1.7 Å", "Se is chiral, and the search may have laid it in either hand"], "other_endings": [], "bonding": "shortest distance across 2.36 Å (Se–O, the film's atom first); contacts within 1.17 times their covalent radii and 0.7 Å of both atoms' shortest: Se–Al 4.8 per nm² at 2.53–2.81 Å", "structure": {"cell_A": [[-2.446, 4.237, 0.0], [-7.338, -4.237, 0.0], [0.0, 0.0, 57.6]], "symbols": "Al O O O O P P O O O O Al Al O O O O P P O O O O Al Al O O O O P P O O O O Al Al O O O O P P O O O O Al Al O O O O P P O O O O Al Al O O O O P P O O O O Al Se Se Se Se Se Se Se Se Se Se Se Se Se Se Se Se Se Se Se Se Se Se Se Se Se Se Se Se Se Se Se Se Se Se Se Se", "substrate_atoms": 72, "positions_from_the_learned_potential_A": [[-0.71, 0.9, 8.19], [-1.97, 0.26, 7.1], [-7.25, 0.2, 6.84], [-3.71, -1.41, 8.2], [-8.4, -1.63, 8.23], [-2.92, -0.18, 8.26], [-7.62, -0.27, 8.17], [-3.62, 1.08, 8.8], [-6.31, -3.4, 8.8], [-1.59, -0.31, 9.33], [-6.57, -0.41, 9.29], [-3.65, 2.31, 10.02], [-6.03, -1.94, 9.98], [-2.12, 2.52, 10.82], [-4.55, -1.75, 10.81], [-4.68, 1.8, 11.32], [-7.14, -2.45, 11.25], [-1.18, 1.97, 11.89], [-6.07, 1.97, 11.9], [-1.66, 0.62, 12.42], [-6.55, 0.62, 12.42], [-3.6, -1.27, 13.06], [-8.49, -1.27, 13.06], [-2.63, 0.0, 13.73], [-7.53, -0.0, 13.73], [-3.6, 1.27, 14.4], [-6.05, -2.96, 14.4], [-1.66, -0.62, 15.03], [-6.55, -0.62, 15.03], [-3.57, 2.28, 15.54], [-6.02, -1.95, 15.54], [-2.15, 2.49, 16.05], [-4.6, -1.74, 16.05], [-4.43, 1.76, 16.69], [-6.88, -2.48, 16.69], [-1.13, 1.95, 17.35], [-6.02, 1.95, 17.35], [-1.75, 0.48, 18.02], [-6.64, 0.48, 18.02], [-3.53, -1.12, 18.66], [-8.42, -1.12, 18.66], [-2.64, -0.0, 19.17], [-7.53, 0.0, 19.17], [-3.53, 1.12, 19.68], [-5.98, -3.11, 19.68], [-1.75, -0.48, 20.31], [-6.64, -0.48, 20.31], [-3.57, 2.28, 20.98], [-6.02, -1.95, 20.98], [-1.99, 2.48, 21.65], [-4.43, -1.76, 21.65], [-4.6, 1.74, 22.29], [-7.04, -2.49, 22.29], [-8.46, -2.23, 22.83], [-5.99, 2.04, 22.82], [-1.65, 0.73, 23.46], [-6.5, 0.74, 23.45], [-3.55, -1.07, 23.83], [-8.46, -1.13, 23.9], [-2.69, 0.12, 24.76], [-7.58, 0.12, 24.66], [-3.62, 1.45, 25.41], [-6.03, -2.72, 25.25], [-1.64, -0.44, 26.04], [-6.7, -0.49, 26.08], [-3.56, 2.46, 26.58], [-5.72, -1.64, 26.28], [-2.22, 2.63, 27.2], [-4.25, -1.15, 26.27], [-4.62, 1.94, 27.67], [-5.67, -2.25, 27.72], [-3.86, -1.89, 27.88], [-5.33, -2.27, 50.76], [-8.19, -0.19, 49.95], [-6.12, -0.88, 49.02], [-7.07, -3.46, 46.77], [-6.27, 0.74, 45.91], [-7.86, -2.07, 45.02], [-5.23, -2.41, 42.92], [-8.1, -0.32, 42.04], [-6.02, -1.01, 41.16], [-7.06, -3.47, 39.05], [-6.27, 0.74, 38.17], [-7.86, -2.07, 37.29], [-5.23, -2.41, 35.19], [-8.16, -0.32, 34.3], [-6.08, -1.02, 33.47], [-6.79, -3.32, 30.72], [-6.4, 0.54, 29.98], [-8.19, -2.3, 29.0], [-1.66, -0.15, 50.76], [-4.52, 1.92, 49.95], [-2.45, 1.24, 49.02], [-3.4, -1.34, 46.77], [-2.6, 2.85, 45.91], [-4.19, 0.05, 45.02], [-1.56, -0.29, 42.92], [-4.43, 1.8, 42.04], [-2.35, 1.11, 41.16], [-3.39, -1.35, 39.05], [-2.6, 2.85, 38.17], [-4.19, 0.05, 37.29], [-1.56, -0.29, 35.19], [-4.44, 1.78, 34.31], [-2.37, 1.07, 33.42], [-3.49, -1.72, 31.23], [-2.42, 2.87, 30.45], [-3.88, -0.06, 29.6]], "relaxed_positions_A": [[-0.71, 0.9, 8.19], [-1.97, 0.26, 7.1], [-7.25, 0.2, 6.84], [-3.71, -1.41, 8.2], [-8.4, -1.63, 8.23], [-2.92, -0.18, 8.26], [-7.62, -0.27, 8.17], [-3.62, 1.08, 8.8], [-6.31, -3.4, 8.8], [-1.59, -0.31, 9.33], [-6.57, -0.41, 9.29], [-3.65, 2.31, 10.02], [-6.03, -1.94, 9.98], [-2.12, 2.52, 10.82], [-4.55, -1.75, 10.81], [-4.68, 1.8, 11.32], [-7.14, -2.45, 11.25], [-1.18, 1.97, 11.89], [-6.07, 1.97, 11.9], [-1.66, 0.62, 12.42], [-6.55, 0.62, 12.42], [-3.6, -1.27, 13.06], [-8.49, -1.27, 13.06], [-2.63, 0.0, 13.73], [-7.53, 0.0, 13.73], [-3.6, 1.27, 14.4], [-6.05, -2.96, 14.4], [-1.66, -0.62, 15.03], [-6.55, -0.62, 15.03], [-3.57, 2.28, 15.54], [-6.02, -1.95, 15.54], [-2.15, 2.49, 16.05], [-4.6, -1.74, 16.05], [-4.43, 1.76, 16.69], [-6.88, -2.48, 16.69], [-1.13, 1.95, 17.35], [-6.02, 1.95, 17.35], [-1.75, 0.48, 18.02], [-6.64, 0.48, 18.02], [-3.53, -1.12, 18.66], [-8.42, -1.12, 18.66], [-2.64, 0.0, 19.17], [-7.53, 0.0, 19.17], [-3.53, 1.12, 19.68], [-5.98, -3.11, 19.68], [-1.75, -0.48, 20.31], [-6.64, -0.48, 20.31], [-3.57, 2.28, 20.98], [-6.02, -1.95, 20.98], [-1.99, 2.48, 21.65], [-4.43, -1.76, 21.65], [-4.6, 1.74, 22.29], [-7.04, -2.49, 22.29], [-8.46, -2.23, 22.82], [-5.99, 2.04, 22.81], [-1.64, 0.73, 23.46], [-6.5, 0.74, 23.46], [-3.55, -1.07, 23.83], [-8.47, -1.13, 23.9], [-2.7, 0.13, 24.74], [-7.59, 0.13, 24.66], [-3.64, 1.46, 25.38], [-6.04, -2.72, 25.25], [-1.68, -0.44, 26.04], [-6.72, -0.48, 26.09], [-3.59, 2.46, 26.55], [-5.75, -1.64, 26.28], [-2.24, 2.62, 27.17], [-4.28, -1.12, 26.27], [-4.64, 1.92, 27.64], [-5.68, -2.25, 27.72], [-3.88, -1.9, 27.84], [-5.28, -2.27, 50.68], [-8.14, -0.19, 49.87], [-6.07, -0.88, 48.94], [-7.01, -3.46, 46.7], [-6.22, 0.74, 45.83], [-7.81, -2.07, 44.95], [-5.18, -2.41, 42.84], [-8.05, -0.32, 41.97], [-5.97, -1.01, 41.08], [-7.01, -3.47, 38.98], [-6.22, 0.74, 38.1], [-7.81, -2.07, 37.22], [-5.18, -2.41, 35.11], [-8.12, -0.33, 34.25], [-6.04, -1.03, 33.39], [-6.81, -3.33, 30.72], [-6.42, 0.5, 29.97], [-8.25, -2.31, 29.0], [-1.61, -0.15, 50.68], [-4.47, 1.93, 49.87], [-2.4, 1.24, 48.94], [-3.35, -1.34, 46.7], [-2.55, 2.86, 45.83], [-4.14, 0.05, 44.95], [-1.51, -0.29, 42.84], [-4.38, 1.8, 41.97], [-2.3, 1.11, 41.08], [-3.34, -1.35, 38.98], [-2.55, 2.86, 38.1], [-4.14, 0.05, 37.22], [-1.51, -0.29, 35.11], [-4.39, 1.78, 34.24], [-2.3, 1.07, 33.33], [-3.5, -1.76, 31.21], [-2.48, 2.87, 30.44], [-3.89, -0.08, 29.6]], "largest_force_eV_per_A": 0.048}, "notes_on_the_results": {"warnings": ["AlPO₄'s bare levels, and so the dipole, are those of its partly filled plane, and may be far from a real surface's. So may the line-up, where the crystals hardly bond.", "The joined cell has rearranged, moving an atom of O in AlPO₄ by 1.2 Å, and another search could end elsewhere.", "Alone, the slab of AlPO₄ has rearranged, moving an atom of Al by 2.0 Å. Its bare levels are that slab's, and the work is measured against it."]}, "run_times": ["structure search with the learned potential PET-MAD and D3 (108 atoms): 488 s on 16 vCPUs (AMD EPYC).", "r²SCAN+rVV10 potentials and edges of a bulk crystal in our DFT code, 2 runs (3 to 18 atoms): 5 to 14 s each on 16 vCPUs (AMD EPYC, Intel Xeon).", "HSE06 band edges of a bulk crystal in our DFT code, 2 runs (3 to 18 atoms): 12 to 13 s each on 16 vCPUs (AMD EPYC).", "r²SCAN+rVV10 relaxation of a slab in our DFT code, 3 runs (36 to 108 atoms): 51 to 304 s each on 16 vCPUs (AMD EPYC, Intel Xeon).", "r²SCAN+rVV10 single point of a slab in our DFT code, 3 runs (36 to 108 atoms): 47 to 122 s each on 16 vCPUs (AMD EPYC, Intel Xeon)."]}